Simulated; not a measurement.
{"series": "Ordered monolayers: R = octadecyl; bare RuAl(110); 3.19 molecules per nm²", "what_changes": "the head", "about": "These values are gathered from the members' own records, and the series may have further members that aren't given here. A pair of members is compared in the methods that have both. The methods disagree on it if two put it in opposite orders, each by more than any stated margin, and it's otherwise too close to tell if one is within that margin. Signs are counted likewise. A percentage is null where the mean size is within the margin. Agreement between methods doesn't show that they're right.", "quantities": [{"quantity": "the energy of the equation, per molecule, in eV", "methods_and_checks": ["Plane-wave PAW DFT in VASP 6.6.1, at 0 K with no vibrations. rev-vdW-DF2 relaxed the structures, and r²SCAN+rVV10, optB88-vdW and BEEF-vdW are single points on those. These calculations missed our marks against measured monolayers, as their changes of work function are off by 69 to 87%, mostly too negative, and their energies are unchecked. A second, harder search of 55 random layers found a packing over 0.1 eV lower for 3 of them, by up to 0.3 eV (16%). It moved their changes of work function, which depend strongly on the packing, by about 0.14 eV (12%) on average, and by up to 1.6 eV."], "members": [{"member": "R–COOH → RCOO* + ½ H₂", "rev-vdW-DF2": -2.73, "r²SCAN+rVV10": -2.81, "optB88-vdW": -3.42, "BEEF-vdW": -2.13}, {"member": "R–C≡CH → RCC* + ½ H₂", "rev-vdW-DF2": -3.59, "r²SCAN+rVV10": -3.8, "optB88-vdW": -4.04, "BEEF-vdW": -2.6}, {"member": "R–NH₂ → RNH₂*", "rev-vdW-DF2": -2.62, "r²SCAN+rVV10": -2.76, "optB88-vdW": -3.2, "BEEF-vdW": -1.84}, {"member": "R–OH → RO* + ½ H₂", "rev-vdW-DF2": -2.48, "r²SCAN+rVV10": -2.51, "optB88-vdW": -3.12, "BEEF-vdW": -1.84}, {"member": "R–PO(OH)₂ → RPO₃* + H₂", "note": "The molecules have pulled 1 Al a cell out of the face, so they may go on to etch it.", "rev-vdW-DF2": -4.04, "r²SCAN+rVV10": -4.12, "optB88-vdW": -4.94, "BEEF-vdW": -3.38}, {"member": "R–PO(OH)₂ → RPO₃H* + ½ H₂", "rev-vdW-DF2": -3.42, "r²SCAN+rVV10": -3.53, "optB88-vdW": -4.16, "BEEF-vdW": -2.66}, {"member": "R–SH → RS* + ½ H₂", "rev-vdW-DF2": -3.6, "r²SCAN+rVV10": -3.72, "optB88-vdW": -4.1, "BEEF-vdW": -2.92}, {"member": "R–SO₃H → RSO₃* + ½ H₂", "rev-vdW-DF2": -3.06, "r²SCAN+rVV10": -3.18, "optB88-vdW": -3.78, "BEEF-vdW": -2.43}], "agreement": {"margin": 0.1, "all methods": {"on_each_member's_sign": {"agree": 8, "disagree": 0}, "on_each_pair's_order": {"agree": 23, "disagree": 1, "too_close_to_tell": 4}}, "r²SCAN+rVV10 against rev-vdW-DF2": {"on_each_member's_sign": {"agree": 8, "disagree": 0}, "on_each_pair's_order": {"agree": 26, "disagree": 0, "too_close_to_tell": 2}, "mean_difference": -0.111, "mean_absolute_difference_as_percent_of_the_mean_size": 3.5, "mean_absolute_difference_in_changes_between_members_as_percent_of_their_mean_size": 9.0}, "optB88-vdW against rev-vdW-DF2": {"on_each_member's_sign": {"agree": 8, "disagree": 0}, "on_each_pair's_order": {"agree": 24, "disagree": 1, "too_close_to_tell": 3}, "mean_difference": -0.653, "mean_absolute_difference_as_percent_of_the_mean_size": 20.4, "mean_absolute_difference_in_changes_between_members_as_percent_of_their_mean_size": 25.7}, "BEEF-vdW against rev-vdW-DF2": {"on_each_member's_sign": {"agree": 8, "disagree": 0}, "on_each_pair's_order": {"agree": 25, "disagree": 0, "too_close_to_tell": 3}, "mean_difference": 0.718, "mean_absolute_difference_as_percent_of_the_mean_size": 22.5, "mean_absolute_difference_in_changes_between_members_as_percent_of_their_mean_size": 20.6}}}, {"quantity": "the change of work function, in eV", "methods_and_checks": ["Plane-wave PAW DFT in VASP 6.6.1, at 0 K with no vibrations. rev-vdW-DF2 relaxed the structures, and r²SCAN+rVV10, optB88-vdW and BEEF-vdW are single points on those. These calculations missed our marks against measured monolayers, as their changes of work function are off by 69 to 87%, mostly too negative, and their energies are unchecked. A second, harder search of 55 random layers found a packing over 0.1 eV lower for 3 of them, by up to 0.3 eV (16%). It moved their changes of work function, which depend strongly on the packing, by about 0.14 eV (12%) on average, and by up to 1.6 eV."], "members": [{"member": "R–COOH → RCOO* + ½ H₂", "rev-vdW-DF2": -1.07, "r²SCAN+rVV10": -1.09, "optB88-vdW": -1.03, "BEEF-vdW": -0.96}, {"member": "R–C≡CH → RCC* + ½ H₂", "rev-vdW-DF2": -1.12, "r²SCAN+rVV10": -1.17, "optB88-vdW": -1.08, "BEEF-vdW": -1.03}, {"member": "R–NH₂ → RNH₂*", "rev-vdW-DF2": -2.32, "r²SCAN+rVV10": -2.38, "optB88-vdW": -2.31, "BEEF-vdW": -2.27}, {"member": "R–OH → RO* + ½ H₂", "rev-vdW-DF2": -1.57, "r²SCAN+rVV10": -1.61, "optB88-vdW": -1.55, "BEEF-vdW": -1.5}, {"member": "R–PO(OH)₂ → RPO₃* + H₂", "note": "The molecules have pulled 1 Al a cell out of the face, so they may go on to etch it.", "rev-vdW-DF2": -1.18, "r²SCAN+rVV10": -1.2, "optB88-vdW": -1.16, "BEEF-vdW": -1.1}, {"member": "R–PO(OH)₂ → RPO₃H* + ½ H₂", "rev-vdW-DF2": -1.54, "r²SCAN+rVV10": -1.59, "optB88-vdW": -1.52, "BEEF-vdW": -1.46}, {"member": "R–SH → RS* + ½ H₂", "rev-vdW-DF2": -1.04, "r²SCAN+rVV10": -1.06, "optB88-vdW": -1.01, "BEEF-vdW": -0.94}, {"member": "R–SO₃H → RSO₃* + ½ H₂", "rev-vdW-DF2": -0.96, "r²SCAN+rVV10": -0.97, "optB88-vdW": -0.93, "BEEF-vdW": -0.84}], "agreement": {"margin": 0.3, "all methods": {"on_each_member's_sign": {"agree": 8, "disagree": 0}, "on_each_pair's_order": {"agree": 17, "disagree": 0, "too_close_to_tell": 11}}, "r²SCAN+rVV10 against rev-vdW-DF2": {"on_each_member's_sign": {"agree": 8, "disagree": 0}, "on_each_pair's_order": {"agree": 17, "disagree": 0, "too_close_to_tell": 11}, "mean_difference": -0.0338, "mean_absolute_difference_as_percent_of_the_mean_size": 2.5, "mean_absolute_difference_in_changes_between_members_as_percent_of_their_mean_size": 4.5}, "optB88-vdW against rev-vdW-DF2": {"on_each_member's_sign": {"agree": 8, "disagree": 0}, "on_each_pair's_order": {"agree": 17, "disagree": 0, "too_close_to_tell": 11}, "mean_difference": 0.0262, "mean_absolute_difference_as_percent_of_the_mean_size": 1.9, "mean_absolute_difference_in_changes_between_members_as_percent_of_their_mean_size": 2.6}, "BEEF-vdW against rev-vdW-DF2": {"on_each_member's_sign": {"agree": 8, "disagree": 0}, "on_each_pair's_order": {"agree": 17, "disagree": 0, "too_close_to_tell": 11}, "mean_difference": 0.0875, "mean_absolute_difference_as_percent_of_the_mean_size": 6.5, "mean_absolute_difference_in_changes_between_members_as_percent_of_their_mean_size": 5.6}}}]}